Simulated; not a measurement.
{"material": "I-42d CuGaTe₂(103) on Fm-3m LiBr(100)", "family": "junctions of semiconductors and insulators", "design": {"substrate": "LiBr", "film": "CuGaTe2", "fit": 1}, "method": "One abrupt interface between two stoichiometric slabs in vacuum, at 0 K, with the film strained to the substrate. Indices are on the axes of each space group's standard setting. Each crystal was relaxed beforehand in r²SCAN+rVV10 in VASP. The learned potential PET-MAD ranked its faces and endings, and with D3 chose the arrangement, and but for magnetic metals and some other magnets set the film's thinning and inner displacements and each slab's far face, which DFT holds as they are. r²SCAN+rVV10 in our DFT code (PAW, 480 eV, dipole correction) relaxed up to 6 Å on each side of the interface, and the same atoms of each slab alone, for up to three pairs of endings. The values are those of the pair with the highest work of separation less the cost of its two cuts, which is the potential's less what the bare slabs gain in DFT. Band edges are those of the unstrained bulk crystals in HSE06, plus any spin–orbit shift from r²SCAN in VASP, lined up by the atoms' potentials in each slab's middle, and followed to the interface along any field there.", "check_against_measurements": {"summary": "The valence offsets were compared with published measurements on 103 pairs, whatever face was measured, and the conduction offsets on 40, many of them derived from measured gaps. They were 0.91 and 0.93 eV off (root mean square). Half of the valence offsets were within 0.38 eV, but 19 missed by over 1 eV, and the worst by 3.9 eV. Sorted afterwards, those with a face that is said to be made neutral by a partly filled plane, or with a warning of a field, did no better than predicting no change, and those with a gap of over 6 eV were about 1.2 eV off. The work and the dipole are unchecked. About a fifth of the library was added after this comparison: most of its magnets, ordered alloys and semimetals, every crystal of over 24 atoms, and those with Pr, Nd or a noble gas.", "properties": {"valence offset": {"bar": "missed, with a mean error in a change of 0.92 eV, against a bar of 0.35 and 1.76 for predicting no change", "least_change_taken_as_resolved": "0.95 eV"}, "conduction offset": {"bar": "missed, with a mean error in a change of 0.70 eV, against a bar of 0.35 and 1.42 for predicting no change", "least_change_taken_as_resolved": "0.95 eV"}}}, "known_limit": "Our DFT code often warns that a k-mesh, which is shifted off Γ, lacks the crystal's symmetry. For 107 bulk crystals with that warning, the HSE06 gaps were within 0.1 eV of VASP's. Its effect on the slabs is untested.", "warnings": ["Nothing tests how far the two crystals would react in time, or whether this interface could be grown. Other faces, endings or oxygen contents can give very different values."], "caution": "Some of these results are doubtful; see the notes after them.", "substrate": {"formula": "LiBr", "space_group": "Fm-3m", "lattice_lengths_A": [5.442, 5.442, 5.442], "face": "(100)", "cells_in_the_ending": 1, "outer_planes_before_relaxing": "LiBr, LiBr at 2.7 Å", "on_the_relaxed_bare_face": "each element's outermost atom lies at a depth of 0.0 Å for Br and 0.2 Å for Li", "hse06_gap_eV": 6.13, "r2scan_rvv10_gap_without_spin_orbit_coupling_eV": 5.91, "spin_orbit_coupling_included": true, "bare_ionisation_energy_eV": 7.13, "bare_electron_affinity_eV": 1.0}, "film": {"formula": "CuGaTe2", "space_group": "I-42d", "lattice_lengths_A": [6.003, 6.003, 11.971], "face": "(103)", "cells_in_the_ending": 1, "outer_planes_before_relaxing": "Cu, Te at 0.4 Å, Cu at 0.8 Å, Te at 1.3 Å", "on_the_relaxed_bare_face": "each element's outermost atom lies at a depth of 0.0 Å for Te, 0.7 Å for Cu and 1.9 Å for Ga", "note": "The lattice lengths are the unstrained crystal's, and the bare levels the strained film's.", "hse06_gap_eV": 1.2, "r2scan_rvv10_gap_without_spin_orbit_coupling_eV": 0.78, "spin_orbit_coupling_included": true, "bare_ionisation_energy_eV": 5.06, "bare_electron_affinity_eV": 3.86}, "fit": "2 cells of CuGaTe₂(103) on 9 of LiBr(100), with [3-1-1] along [011], in 133.2 Å² and 238 atoms; the film is strained by +4.2% and −1.5% in the plane and −0.9% along its normal", "values": {"valence_offset_eV": 2.84, "conduction_offset_eV": -2.1, "work_of_separation_J_per_m2": 0.19, "shortest_distance_across_A": 2.46, "interface_dipole_eV": 0.76, "alignment": "straddling (type I), with the lower conduction edge in CuGaTe₂ and the higher valence edge in CuGaTe₂"}, "standard_errors": {}, "definitions": {"valence_offset_eV": "The film's valence edge less the substrate's.", "conduction_offset_eV": "The film's conduction edge less the substrate's.", "work_of_separation_J_per_m2": "The energy to part the interface into two relaxed slabs, with the film still strained.", "shortest_distance_across_A": "The shortest distance between an atom of the substrate and one of the film.", "interface_dipole_eV": "How far joining raises the film's levels against the substrate's, from where a common vacuum level puts them."}, "search": ["the learned potential PET-MAD, with D3's dispersion, relaxed 32 placings of 2 pairs of endings, and has a work of separation of 0.25 J/m² for this one", "LiBr ends, before relaxing and in one cell of its face, in LiBr, LiBr at 2.7 Å", "CuGaTe₂ ends, before relaxing and in one cell of its face, in Cu, Te at 0.4 Å, Cu at 0.8 Å, Te at 1.3 Å"], "other_endings": ["in the same DFT with CuGaTe₂ ending in Te, Ga at 0.4 Å, Te at 0.8 Å, Ga at 1.2 Å, which ranks 0.05 J/m² behind: valence offset +2.49 eV, conduction offset −2.45 eV, dipole +0.65 eV and work of separation 0.15 J/m², with a bare ionisation energy of 5.30 eV for CuGaTe₂ and Ga–Br nearest across (its joined cell's furthest atom, of Br, moved 1.15 Å)"], "bonding": "shortest distance across 2.46 Å (Cu–Br, the film's atom first); contacts within 1.17 times their covalent radii and 0.7 Å of both atoms' shortest: Cu–Br 1.5 per nm² at 2.46–2.47 Å, Te–Li 0.8 per nm² at 2.89 Å", "structure": {"cell_A": [[-11.543, 0.0, 0.0], [-3.848, -11.543, 0.0], [0.0, 0.0, 56.0]], "symbols": "Li Br Li Br Li Br Li Br Li Br Li Br Li Br Li Br Li Br Li Br Li Br Li Br Li Br Li Br Li Br Li Br Li Br Li Br Li Br Li Br Li Br Li Br Li Br Li Br Li Br Li Br Li Br Li Br Li Br Li Br Li Br Li Br Li Br Li Br Li Br Li Br Li Br Li Br Li Br Li Br Li Br Li Br Li Br Li Br Li Br Li Br Li Br Li Br Li Br Li Br Li Br Li Br Li Br Li Br Li Br Li Br Li Br Li Br Li Br Li Br Li Br Li Br Li Br Te Ga Te Ga Te Cu Te Cu Te Ga Te Ga Te Cu Te Cu Te Ga Te Ga Te Cu Te Cu Te Ga Te Ga Te Cu Te Cu Te Ga Te Ga Te Cu Te Cu Te Ga Te Ga Te Cu Te Cu Te Ga Te Ga Te Cu Te Cu Te Ga Te Ga Te Cu Te Cu Te Ga Te Ga Te Cu Te Cu Te Ga Te Ga Te Cu Te Cu Te Ga Te Ga Te Cu Te Cu Te Ga Te Ga Te Cu Te Cu Te Ga Te Ga Te Cu Te Cu Te Ga Te Ga Te Cu Te Cu", "substrate_atoms": 126, "positions_from_the_learned_potential_A": [[-11.54, -3.85, 7.34], [-9.62, -5.78, 7.1], [-9.61, -5.76, 9.82], [-11.54, -3.85, 9.9], [-11.54, -7.7, 12.58], [-9.62, -5.77, 12.58], [-9.62, -5.77, 15.3], [-11.54, -7.7, 15.3], [-11.54, -7.7, 18.02], [-9.62, -5.77, 18.02], [-9.61, -5.79, 20.78], [-11.57, -7.65, 20.82], [-11.47, -7.78, 23.46], [-9.6, -5.78, 23.59], [-15.39, -11.54, 7.34], [-9.62, -1.93, 7.1], [-9.61, -1.92, 9.82], [-11.54, -0.0, 9.9], [-11.54, -3.85, 12.58], [-9.62, -1.92, 12.58], [-9.62, -1.92, 15.3], [-11.54, -3.85, 15.3], [-11.54, -3.85, 18.02], [-9.62, -1.92, 18.02], [-9.61, -1.91, 20.73], [-11.62, -3.87, 20.84], [-11.36, -3.88, 23.39], [-9.68, -1.9, 23.42], [-7.69, -3.85, 7.34], [-5.77, -5.78, 7.1], [-5.76, -5.76, 9.82], [-7.69, -3.85, 9.9], [-7.7, -7.7, 12.58], [-5.77, -5.77, 12.58], [-5.77, -5.77, 15.3], [-7.7, -7.7, 15.3], [-7.7, -7.7, 18.02], [-5.77, -5.77, 18.02], [-5.77, -5.77, 20.75], [-7.71, -7.68, 20.69], [-7.65, -7.74, 23.26], [-5.8, -5.85, 23.43], [-11.54, -11.54, 7.34], [-5.77, -1.93, 7.1], [-5.76, -1.92, 9.82], [-7.69, -0.0, 9.9], [-7.7, -3.85, 12.58], [-5.77, -1.92, 12.58], [-5.77, -1.92, 15.3], [-7.7, -3.85, 15.3], [-7.7, -3.85, 18.02], [-5.77, -1.92, 18.02], [-5.81, -1.91, 20.75], [-7.71, -3.85, 20.74], [-7.76, -3.83, 23.31], [-5.89, -1.84, 23.49], [-11.54, -7.69, 7.34], [-9.62, -9.62, 7.1], [-9.61, -9.61, 9.82], [-11.54, -7.7, 9.9], [-7.7, 0.0, 12.58], [-9.62, -9.62, 12.58], [-9.62, -9.62, 15.3], [-7.7, 0.0, 15.3], [-7.7, 0.0, 18.02], [-9.62, -9.62, 18.02], [-9.62, -9.6, 20.73], [-11.55, -11.52, 20.71], [-11.56, -11.52, 23.27], [-9.55, -9.62, 23.4], [-3.85, -3.85, 7.34], [-13.47, -5.78, 7.1], [-13.46, -5.76, 9.82], [-3.85, -3.85, 9.9], [-3.85, -7.7, 12.58], [-1.92, -5.77, 12.58], [-1.92, -5.77, 15.3], [-3.85, -7.7, 15.3], [-3.85, -7.7, 18.02], [-1.92, -5.77, 18.02], [-1.93, -5.75, 20.57], [-3.76, -7.65, 20.72], [-3.87, -7.75, 23.27], [-13.39, -5.94, 24.11], [-7.69, -11.54, 7.34], [-1.92, -1.93, 7.1], [-1.91, -1.92, 9.82], [-3.85, -0.0, 9.9], [-3.85, -3.85, 12.58], [-1.92, -1.92, 12.58], [-1.92, -1.92, 15.3], [-3.85, -3.85, 15.3], [-3.85, -3.85, 18.02], [-1.92, -1.92, 18.02], [-1.94, -1.92, 20.58], [-3.8, -3.84, 20.9], [-4.13, -3.74, 23.58], [-1.97, -1.85, 23.89], [-7.69, -7.69, 7.34], [-5.77, -9.62, 7.1], [-5.76, -9.61, 9.82], [-7.69, -7.7, 9.9], [-3.85, 0.0, 12.58], [-5.77, -9.62, 12.58], [-5.77, -9.62, 15.3], [-3.85, 0.0, 15.3], [-3.85, 0.0, 18.02], [-5.77, -9.62, 18.02], [-5.77, -9.63, 20.62], [-3.84, -0.06, 20.71], [-7.73, -11.49, 23.25], [-5.68, -9.63, 23.15], [-3.85, -7.69, 7.34], [-13.47, -9.62, 7.1], [-13.46, -9.61, 9.82], [-3.85, -7.7, 9.9], [0.0, 0.0, 12.58], [-13.47, -9.62, 12.58], [-13.47, -9.62, 15.3], [0.0, 0.0, 15.3], [0.0, 0.0, 18.02], [-13.47, -9.62, 18.02], [-13.45, -9.6, 20.75], [-11.54, -0.05, 20.68], [-15.31, -11.46, 23.22], [-13.44, -9.66, 23.59], [-10.42, -8.92, 48.9], [-9.03, -10.58, 47.73], [-4.52, -4.39, 48.03], [-1.04, -0.25, 46.78], [-13.91, -11.3, 47.11], [-8.54, -1.86, 46.68], [-6.08, -0.96, 46.19], [-4.47, -2.95, 45.85], [-2.07, -2.07, 45.26], [-13.78, -9.81, 44.95], [-11.35, -8.81, 44.55], [-9.8, -10.9, 44.1], [-5.36, -4.23, 43.78], [-1.87, -0.43, 43.28], [-14.82, -11.17, 42.89], [-9.34, -1.55, 42.46], [-6.94, -0.64, 42.03], [-5.3, -2.66, 41.64], [-2.81, -1.71, 41.25], [-14.7, -9.54, 40.82], [-12.18, -8.67, 40.47], [-10.61, -10.64, 39.99], [-6.24, -4.06, 39.6], [-2.69, -0.21, 39.17], [-4.14, -10.85, 38.74], [-10.19, -1.33, 38.35], [-7.71, -0.37, 37.96], [-6.12, -2.43, 37.53], [-3.6, -1.57, 37.18], [-3.96, -9.3, 36.7], [-13.06, -8.5, 36.31], [-11.43, -10.42, 35.88], [-7.1, -3.74, 35.44], [-7.39, -11.54, 35.06], [-2.98, -4.81, 34.67], [-11.02, -1.1, 34.24], [-8.49, -0.23, 33.89], [-6.93, -2.2, 33.41], [-4.49, -1.39, 33.02], [-2.85, -3.32, 32.59], [-13.92, -8.18, 32.15], [-12.28, -10.2, 31.77], [-7.89, -3.47, 31.38], [-8.24, -11.29, 30.94], [-3.78, -4.66, 30.62], [-0.29, -0.83, 30.11], [-9.38, -0.06, 29.71], [-7.84, -2.11, 29.18], [-5.43, -1.08, 28.93], [-3.75, -3.09, 28.5], [-3.27, -7.85, 27.96], [-12.87, -9.55, 28.12], [-10.74, -8.86, 26.98], [-8.99, -10.54, 27.54], [-4.72, -4.22, 26.44], [-2.03, -0.73, 26.02], [-8.49, -3.14, 48.9], [-7.1, -4.8, 47.73], [-6.44, -10.16, 48.03], [-2.96, -6.02, 46.78], [-11.99, -5.53, 47.11], [-10.47, -7.63, 46.68], [-8.0, -6.73, 46.19], [-6.39, -8.72, 45.85], [-4.0, -7.84, 45.26], [-11.86, -4.04, 44.95], [-9.42, -3.04, 44.55], [-7.88, -5.12, 44.1], [-7.29, -10.0, 43.78], [-3.79, -6.2, 43.28], [-12.9, -5.4, 42.89], [-11.26, -7.32, 42.46], [-8.86, -6.41, 42.03], [-7.22, -8.43, 41.64], [-4.74, -7.48, 41.25], [-12.77, -3.77, 40.82], [-10.25, -2.9, 40.47], [-8.69, -4.87, 39.99], [-8.17, -9.83, 39.6], [-4.61, -5.99, 39.17], [-2.21, -5.08, 38.74], [-12.11, -7.1, 38.35], [-9.63, -6.14, 37.96], [-8.05, -8.2, 37.53], [-5.52, -7.34, 37.18], [-2.04, -3.53, 36.7], [-11.14, -2.73, 36.31], [-9.5, -4.65, 35.88], [-9.03, -9.52, 35.44], [-5.46, -5.77, 35.06], [-4.9, -10.58, 34.67], [-12.94, -6.87, 34.24], [-10.42, -6.0, 33.89], [-8.85, -7.97, 33.41], [-6.41, -7.16, 33.02], [-4.78, -9.09, 32.59], [-12.0, -2.41, 32.15], [-10.35, -4.43, 31.77], [-9.82, -9.22, 31.37], [-6.31, -5.53, 30.93], [-5.72, -10.42, 30.63], [-2.25, -6.65, 30.05], [-11.32, -5.84, 29.72], [-9.76, -7.87, 29.16], [-7.34, -6.83, 28.88], [-5.74, -8.9, 28.46], [-1.3, -2.06, 28.05], [-10.92, -3.82, 28.1], [-8.77, -3.12, 26.99], [-6.96, -4.79, 27.44], [-6.81, -9.99, 26.42], [-3.14, -6.14, 26.12]], "relaxed_positions_A": [[-11.54, -3.85, 7.34], [-9.62, -5.78, 7.1], [-9.61, -5.76, 9.82], [-11.54, -3.85, 9.9], [-11.54, -7.7, 12.58], [-9.62, -5.77, 12.58], [-9.62, -5.77, 15.3], [-11.54, -7.7, 15.3], [-11.54, -7.7, 18.02], [-9.62, -5.77, 18.02], [-9.62, -5.79, 20.88], [-11.57, -7.65, 20.82], [-11.48, -7.77, 23.6], [-9.62, -5.77, 23.6], [-15.39, -11.54, 7.34], [-9.62, -1.93, 7.1], [-9.61, -1.92, 9.82], [-11.54, -0.0, 9.9], [-11.54, -3.85, 12.58], [-9.62, -1.92, 12.58], [-9.62, -1.92, 15.3], [-11.54, -3.85, 15.3], [-11.54, -3.85, 18.02], [-9.62, -1.92, 18.02], [-9.61, -1.92, 20.78], [-11.62, -3.87, 20.85], [-11.41, -3.85, 23.46], [-9.68, -1.89, 23.43], [-7.69, -3.85, 7.34], [-5.77, -5.78, 7.1], [-5.76, -5.76, 9.82], [-7.69, -3.85, 9.9], [-7.7, -7.7, 12.58], [-5.77, -5.77, 12.58], [-5.77, -5.77, 15.3], [-7.7, -7.7, 15.3], [-7.7, -7.7, 18.02], [-5.77, -5.77, 18.02], [-5.78, -5.77, 20.8], [-7.72, -7.68, 20.69], [-7.63, -7.78, 23.36], [-5.82, -5.85, 23.43], [-11.54, -11.54, 7.34], [-5.77, -1.93, 7.1], [-5.76, -1.92, 9.82], [-7.69, -0.0, 9.9], [-7.7, -3.85, 12.58], [-5.77, -1.92, 12.58], [-5.77, -1.92, 15.3], [-7.7, -3.85, 15.3], [-7.7, -3.85, 18.02], [-5.77, -1.92, 18.02], [-5.79, -1.92, 20.83], [-7.72, -3.85, 20.75], [-7.74, -3.84, 23.42], [-5.86, -1.85, 23.49], [-11.54, -7.69, 7.34], [-9.62, -9.62, 7.1], [-9.61, -9.61, 9.82], [-11.54, -7.7, 9.9], [-7.7, 0.0, 12.58], [-9.62, -9.62, 12.58], [-9.62, -9.62, 15.3], [-7.7, 0.0, 15.3], [-7.7, 0.0, 18.02], [-9.62, -9.62, 18.02], [-9.62, -9.6, 20.77], [-11.55, -11.52, 20.7], [-11.55, -11.52, 23.32], [-9.56, -9.63, 23.41], [-3.85, -3.85, 7.34], [-13.47, -5.78, 7.1], [-13.46, -5.76, 9.82], [-3.85, -3.85, 9.9], [-3.85, -7.7, 12.58], [-1.92, -5.77, 12.58], [-1.92, -5.77, 15.3], [-3.85, -7.7, 15.3], [-3.85, -7.7, 18.02], [-1.92, -5.77, 18.02], [-1.93, -5.77, 20.63], [-3.77, -7.64, 20.71], [-3.85, -7.74, 23.31], [-13.46, -5.92, 24.09], [-7.69, -11.54, 7.34], [-1.92, -1.93, 7.1], [-1.91, -1.92, 9.82], [-3.85, -0.0, 9.9], [-3.85, -3.85, 12.58], [-1.92, -1.92, 12.58], [-1.92, -1.92, 15.3], [-3.85, -3.85, 15.3], [-3.85, -3.85, 18.02], [-1.92, -1.92, 18.02], [-1.95, -1.92, 20.66], [-3.8, -3.84, 20.89], [-4.06, -3.76, 23.65], [-1.94, -1.84, 23.9], [-7.69, -7.69, 7.34], [-5.77, -9.62, 7.1], [-5.76, -9.61, 9.82], [-7.69, -7.7, 9.9], [-3.85, 0.0, 12.58], [-5.77, -9.62, 12.58], [-5.77, -9.62, 15.3], [-3.85, 0.0, 15.3], [-3.85, 0.0, 18.02], [-5.77, -9.62, 18.02], [-5.77, -9.62, 20.63], [-3.84, -0.05, 20.71], [-7.7, -11.49, 23.35], [-5.66, -9.63, 23.13], [-3.85, -7.69, 7.34], [-13.47, -9.62, 7.1], [-13.46, -9.61, 9.82], [-3.85, -7.7, 9.9], [0.0, 0.0, 12.58], [-13.47, -9.62, 12.58], [-13.47, -9.62, 15.3], [0.0, 0.0, 15.3], [0.0, 0.0, 18.02], [-13.47, -9.62, 18.02], [-13.44, -9.6, 20.83], [-11.53, -0.05, 20.68], [-15.34, -11.49, 23.27], [-13.45, -9.66, 23.58], [-10.41, -8.91, 48.89], [-9.02, -10.57, 47.73], [-4.51, -4.38, 48.03], [-1.03, -0.25, 46.78], [-13.9, -11.3, 47.11], [-8.53, -1.86, 46.68], [-6.07, -0.95, 46.18], [-4.45, -2.95, 45.85], [-2.06, -2.07, 45.26], [-13.77, -9.81, 44.95], [-11.34, -8.81, 44.54], [-9.79, -10.89, 44.1], [-5.35, -4.23, 43.77], [-1.86, -0.43, 43.28], [-14.81, -11.17, 42.89], [-9.33, -1.55, 42.46], [-6.93, -0.64, 42.02], [-5.29, -2.66, 41.64], [-2.8, -1.7, 41.25], [-14.69, -9.53, 40.82], [-12.16, -8.67, 40.47], [-10.6, -10.63, 39.99], [-6.23, -4.06, 39.6], [-2.68, -0.21, 39.17], [-4.13, -10.85, 38.73], [-10.18, -1.33, 38.35], [-7.69, -0.37, 37.96], [-6.11, -2.43, 37.53], [-3.59, -1.56, 37.17], [-3.95, -9.3, 36.69], [-13.05, -8.5, 36.3], [-11.42, -10.42, 35.88], [-7.09, -3.74, 35.44], [-7.38, -11.54, 35.06], [-2.97, -4.81, 34.67], [-11.01, -1.09, 34.23], [-8.48, -0.23, 33.88], [-6.92, -2.19, 33.4], [-4.47, -1.39, 33.01], [-2.84, -3.32, 32.59], [-13.91, -8.18, 32.15], [-12.27, -10.2, 31.77], [-7.88, -3.47, 31.37], [-8.24, -11.29, 30.95], [-3.78, -4.67, 30.62], [-0.3, -0.85, 30.1], [-9.39, -0.06, 29.71], [-7.82, -2.09, 29.21], [-5.43, -1.06, 28.92], [-3.75, -3.08, 28.52], [-3.28, -7.88, 27.97], [-12.88, -9.57, 28.11], [-10.75, -8.83, 26.99], [-9.01, -10.53, 27.52], [-4.72, -4.18, 26.44], [-2.04, -0.69, 26.08], [-8.48, -3.14, 48.89], [-7.09, -4.8, 47.73], [-6.43, -10.16, 48.03], [-2.95, -6.02, 46.78], [-11.98, -5.53, 47.11], [-10.46, -7.63, 46.68], [-7.99, -6.73, 46.18], [-6.38, -8.72, 45.85], [-3.99, -7.84, 45.26], [-11.85, -4.04, 44.95], [-9.41, -3.03, 44.54], [-7.87, -5.12, 44.1], [-7.28, -10.0, 43.77], [-3.78, -6.2, 43.28], [-12.88, -5.39, 42.89], [-11.25, -7.32, 42.46], [-8.85, -6.41, 42.02], [-7.21, -8.43, 41.64], [-4.73, -7.48, 41.25], [-12.76, -3.76, 40.82], [-10.24, -2.9, 40.47], [-8.68, -4.86, 39.99], [-8.16, -9.83, 39.6], [-4.6, -5.98, 39.17], [-2.2, -5.08, 38.73], [-12.1, -7.1, 38.35], [-9.62, -6.14, 37.96], [-8.04, -8.2, 37.53], [-5.51, -7.34, 37.17], [-2.02, -3.53, 36.69], [-11.13, -2.73, 36.3], [-9.49, -4.65, 35.88], [-9.02, -9.51, 35.44], [-5.45, -5.76, 35.06], [-4.89, -10.58, 34.67], [-12.93, -6.87, 34.23], [-10.41, -6.0, 33.88], [-8.84, -7.97, 33.4], [-6.4, -7.16, 33.01], [-4.77, -9.09, 32.59], [-11.99, -2.41, 32.15], [-10.34, -4.43, 31.77], [-9.81, -9.21, 31.36], [-6.31, -5.54, 30.93], [-5.71, -10.44, 30.63], [-2.27, -6.66, 30.04], [-11.33, -5.83, 29.71], [-9.75, -7.84, 29.17], [-7.35, -6.83, 28.86], [-5.77, -8.92, 28.47], [-1.29, -2.08, 28.04], [-10.9, -3.83, 28.08], [-8.74, -3.09, 27.01], [-6.96, -4.78, 27.44], [-6.84, -9.97, 26.39], [-3.19, -6.13, 26.19]], "largest_force_eV_per_A": 0.027}, "notes_on_the_results": {"warnings": ["Alone, the slab of CuGaTe₂ has rearranged, moving an atom of Cu by 1.2 Å. Its bare levels are that slab's, and the work is measured against it."]}, "run_times": ["structure search with the learned potential PET-MAD and D3 (238 atoms): 427 s on 16 vCPUs (AMD EPYC).", "r²SCAN+rVV10 potentials and edges of a bulk crystal in our DFT code, 2 runs (2 to 8 atoms): 5 to 8 s each on 16 vCPUs (AMD EPYC).", "HSE06 band edges of a bulk crystal in our DFT code, 2 runs (2 to 8 atoms): 5 to 24 s each on 16 vCPUs (AMD EPYC, Intel Xeon).", "r²SCAN+rVV10 relaxation of a slab in our DFT code, 5 runs (112 to 238 atoms): 69 to 1,962 s each on 16 vCPUs (AMD EPYC, Intel Xeon).", "r²SCAN+rVV10 single point of a slab in our DFT code, 5 runs (112 to 238 atoms): 80 to 476 s each on 16 vCPUs (Intel Xeon)."]}